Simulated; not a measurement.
{"subject": "Segregation of Si to the Σ11 (332)[1-10] symmetric tilt boundary of Al (fcc)", "series": ["Guests at the Σ11 (332)[1-10] symmetric tilt boundary of Al (fcc), in which the guest changes", "Si at the grain boundaries of Al (fcc), in which the boundary changes", "Si at the Σ11 (332)[1-10] symmetric tilt boundary of fcc metals, in which the host changes"], "method": "Plane-wave PAW r²SCAN, at a cutoff of 300 eV, with no spin–orbit coupling, zero-point energy or entropy. The periodic cell has 204 sites and one guest for every 1.12 nm² of the boundary, 8.5 Å from its images. Its size is fixed, and its second boundary, whose atoms are held, is 14.8 Å away. The learned potential PET-MAD proposed forms at the boundary from 66 starts. r²SCAN relaxed 8 of those forms, mostly the likeliest to be lowest. The perfect crystal, in a cell of 256 sites, was searched likewise. The starts had the guest both on sites and in holes, and an atom that it replaces goes to the perfect crystal. A guest beside a vacancy wasn't tried, and a large one may lie lower there. Relaxations ran to 0.015 eV/Å, looser than the program's default, on 3 k-points with a Gaussian smearing of 0.25 eV. Each energy is a single point on 17 k-points, at a smearing of 0.15 eV, with a search for lower electronic states, extrapolated to no smearing. In those the program solves a few k-points and interpolates to the rest, which isn't its default, and the search's trials take a coarser mesh. The other cells' meshes are about as dense. The other methods are such single points on r²SCAN's lowest structures, scaled to their own volume of Al: PBEsol (300 eV, lengths × 1.0048) and RPBE (300 eV, lengths × 1.0177). Neighbours are an element's atoms up to 1.25 times as far as its nearest. A segregation energy is a form's energy less that of the guest's lowest form in the perfect crystal, so a negative one means that the boundary binds it. Whether the guest would dissolve or precipitate isn't tested.", "known_errors": "In our tests on 14 cases in metals, twice the area moved the lowest segregation energy by 0.04 eV on average (6% of the mean size, and at most 0.20 eV), and the change in the work of separation by 0.05 eV on average (5% of the mean size, and at most 0.39 eV). Harder searches on other potentials found a form over 0.05 eV lower, in the bulk or at the boundary, in none of 40 random cases, and on the faces in 1 of 40.", "lab_check": "This sort missed its lab check, of segregation energies in metals. Differences between guests' enthalpies in one metal were off by 0.43 eV, or 139% of their measured size. The median of three of our higher-energy boundaries stood for a polycrystal. Ours is the lowest site's energy at 0 K, while a measurement is made hot, and averages over many sites.", "clean_boundary": {"method": "r²SCAN", "crystal": "fcc", "sigma": 11, "disorientation_deg": 50.48, "energy_J_m2": 0.542, "excess_volume_A": 0.36, "work_of_separation_J_m2": 1.48, "roomiest_hole_radius_A": 2.29, "roomiest_hole_radius_in_the_bulk_A": 2.0, "repeat_in_coincidence_cells": 1, "found_by": "A search of 1,744 trials on interatomic potentials, ranked by the learned PET-MAD, varied the grains' slide, the boundary's number of atoms and its repeat, at the crystal's composition. r²SCAN relaxed the lowest candidates, and this is the lowest of those that ended soundly, or the simplest that ties with it."}, "in_the_perfect_crystal": [{"form": "in place of Al", "r²SCAN": {"site_without_the_guest": {"neighbours": "12 Al at a mean 2.82 Å", "Voronoi_volume_A3": 15.9}, "guest_to_neighbours_A": {"Al": [2.81, 2.81, 2.81, 2.81, 2.81, 2.81, 2.81, 2.81, 2.81, 2.81, 2.81, 2.81]}, "guest_Voronoi_volume_A3": 15.7, "largest_move_of_the_host_A": 0.02, "guest_Bader_charge_e": -1.62}}], "at_the_boundary": [{"form": "in place of Al, 0.6 Å from the plane", "such_places_per_nm2": 5.34, "r²SCAN": {"site_without_the_guest": {"neighbours": "10 Al at a mean 2.75 Å", "Voronoi_volume_A3": 16.3}, "guest_to_neighbours_A": {"Al": [2.59, 2.62, 2.67, 2.67, 2.76, 2.76, 2.76, 2.76, 2.82, 2.82]}, "guest_Voronoi_volume_A3": 15.6, "largest_move_of_the_host_A": 0.15, "guest_Bader_charge_e": -2.12, "segregation_energy_eV": -0.32}}, {"form": "in place of Al, 1.3 Å from the plane", "such_places_per_nm2": 5.34, "r²SCAN": {"site_without_the_guest": {"neighbours": "10 Al at a mean 2.81 Å", "Voronoi_volume_A3": 17.5}, "guest_to_neighbours_A": {"Al": [2.58, 2.69, 2.7, 2.75, 2.76, 2.77, 2.8, 2.81, 2.92, 2.92]}, "guest_Voronoi_volume_A3": 16.7, "largest_move_of_the_host_A": 0.13, "guest_Bader_charge_e": -1.82, "segregation_energy_eV": -0.24}}, {"form": "in place of Al, 2.6 Å from the plane", "such_places_per_nm2": 5.34, "r²SCAN": {"site_without_the_guest": {"neighbours": "11 Al at a mean 2.81 Å", "Voronoi_volume_A3": 16.6}, "guest_to_neighbours_A": {"Al": [2.66, 2.67, 2.74, 2.74, 2.75, 2.75, 2.8, 2.83, 2.83, 2.93, 2.93]}, "guest_Voronoi_volume_A3": 16.1, "largest_move_of_the_host_A": 0.14, "guest_Bader_charge_e": -1.77, "segregation_energy_eV": -0.16}}, {"form": "interstitial, 0.5 Å from the plane", "such_places_per_nm2": 5.34, "r²SCAN": {"nearest_site_of_the_clean_cell_A": 2.21, "guest_to_neighbours_A": {"Al": [2.47, 2.51, 2.51, 2.54, 2.58, 2.58, 2.61, 2.61]}, "guest_Voronoi_volume_A3": 14.4, "largest_move_of_the_host_A": 0.28, "guest_Bader_charge_e": -3.04, "segregation_energy_eV": -0.13}}, {"form": "in place of Al, 3.0 Å from the plane", "such_places_per_nm2": 5.34, "r²SCAN": {"site_without_the_guest": {"neighbours": "12 Al at a mean 2.84 Å", "Voronoi_volume_A3": 16.2}, "guest_to_neighbours_A": {"Al": [2.66, 2.73, 2.73, 2.75, 2.77, 2.77, 2.81, 2.81, 2.94, 2.94, 3.04, 3.05]}, "guest_Voronoi_volume_A3": 15.9, "largest_move_of_the_host_A": 0.16, "guest_Bader_charge_e": -1.68, "segregation_energy_eV": -0.06}}, {"form": "in place of Al, 1.7 Å from the plane", "such_places_per_nm2": 5.34, "r²SCAN": {"site_without_the_guest": {"neighbours": "12 Al at a mean 2.83 Å", "Voronoi_volume_A3": 16.0}, "guest_to_neighbours_A": {"Al": [2.7, 2.74, 2.74, 2.77, 2.79, 2.79, 2.79, 2.81, 2.82, 2.93, 2.93, 2.99]}, "guest_Voronoi_volume_A3": 15.7, "largest_move_of_the_host_A": 0.12, "guest_Bader_charge_e": -1.62, "segregation_energy_eV": -0.05}}, {"form": "in place of Al, 3.4 Å from the plane (the tightest site)", "such_places_per_nm2": 5.34, "r²SCAN": {"site_without_the_guest": {"neighbours": "12 Al at a mean 2.82 Å", "Voronoi_volume_A3": 15.9}, "guest_to_neighbours_A": {"Al": [2.73, 2.74, 2.76, 2.76, 2.77, 2.78, 2.79, 2.82, 2.83, 2.83, 2.83, 3.09]}, "guest_Voronoi_volume_A3": 15.6, "largest_move_of_the_host_A": 0.1, "guest_Bader_charge_e": -1.68, "segregation_energy_eV": -0.02}}, {"form": "in place of Al, 1.9 Å from the plane (the roomiest site)", "such_places_per_nm2": 5.34, "r²SCAN": {"site_without_the_guest": {"neighbours": "11 Al at a mean 2.88 Å", "Voronoi_volume_A3": 18.0}, "guest_to_neighbours_A": {"Al": [2.77, 2.77, 2.78, 2.79, 2.82, 2.83, 2.87, 2.89, 2.93, 2.94, 2.98]}, "guest_Voronoi_volume_A3": 17.5, "largest_move_of_the_host_A": 0.11, "guest_Bader_charge_e": -1.33, "segregation_energy_eV": 0.0}}], "lowest_form": {"segregation_energy_eV": {"r²SCAN": -0.32, "PBEsol": -0.25, "RPBE": -0.24}, "agreement": "The methods agree on the sign. In r²SCAN, PBEsol and RPBE the boundary binds the guest. They span 0.08 eV, or 25% of the largest."}, "cohesion": {"method": "The cell is parted at the weakest cut that was found for the clean boundary (others may be as weak) by 13 Å of vacuum, with a dipole correction, and relaxed. The change in the work of separation is the guest's energy on the faces less that in its lowest form at the boundary (Rice and Wang's measure), so a positive one strengthens it and a negative one embrittles it. This is ideal brittle parting, with no plasticity, and it matters only as far as the guest gathers there. r²SCAN relaxed 3 of the potential's forms on the faces.", "lab_check": "This sort passed its lab check, of the sign of a guest's effect on cohesion in metals. Most of those measurements are loose, and the size of the change is unchecked.", "with_the_guest_in_its_lowest_form_on_or_just_under_either_face": {"form": "added, 0.3 Å beyond the outermost plane of a face", "r²SCAN": {"guest_to_neighbours_A": {"Al": [2.53, 2.59, 2.59, 2.66, 2.66]}, "largest_move_of_the_host_A": 0.26, "guest_Bader_charge_e": -1.93, "change_in_work_function_eV": 0.12, "segregation_energy_eV": -0.48}, "change_in_work_of_separation_eV_per_guest": {"r²SCAN": -0.16, "PBEsol": -0.05, "RPBE": -0.17}, "at_this_coverage": {"r²SCAN": {"J_m2": -0.02, "percent_of_the_clean_work": -1.5}}, "agreement": "In r²SCAN and RPBE it lowers the work of separation of the boundary. In PBEsol the value is within 0.05 eV of zero. They span 0.12 eV, or 71% of the largest."}, "with_the_guest_left_where_that_cut_finds_it": {"form": "in place of Al, in the outermost plane of a face", "r²SCAN": {"site_without_the_guest": {"neighbours": "7 Al at a mean 2.79 Å"}, "guest_to_neighbours_A": {"Al": [2.59, 2.68, 2.7, 2.73, 2.75, 2.82, 2.84]}, "largest_move_of_the_host_A": 0.13, "guest_Bader_charge_e": -1.65, "change_in_work_function_eV": 0.04, "segregation_energy_eV": -0.26}, "change_in_work_of_separation_eV_per_guest": {"r²SCAN": 0.06, "PBEsol": 0.08, "RPBE": 0.01}, "at_this_coverage": {"r²SCAN": {"J_m2": 0.01, "percent_of_the_clean_work": 0.6}}, "agreement": "In r²SCAN and PBEsol it raises the work of this parting, which isn't the easiest. In RPBE the value is within 0.05 eV of zero. They span 0.07 eV, or 88% of the largest."}}, "structure": {"about": "The lowest form at the boundary, relaxed in r²SCAN, in Å, from the guest outwards. The boundary is normal to z.", "cell": [[8.474, 0.0, 0.0], [0.0, 13.249, 0.0], [0.0, 0.0, 29.687]], "atoms": "Si 0.00 0.00 0.00; Al 0.00 1.86 1.81; Al 0.00 -1.23 -2.32; Al 1.39 1.27 -1.89; Al -1.40 1.27 -1.89; Al -1.40 -2.37 -0.01; Al -1.40 -0.61 2.30; Al 1.40 -0.61 2.30; Al 1.41 -2.37 -0.01; Al 2.82 0.02 0.05; Al -2.82 0.02 0.05; Al 0.00 3.60 -1.21; Al 2.82 -1.24 -2.32; Al -2.83 -1.24 -2.33; Al -2.83 1.90 1.91; Al 2.83 1.90 1.91; Al 0.00 -3.07 2.45; Al -0.01 0.60 4.40; Al -1.40 4.21 1.28; Al 1.42 4.21 1.27; Al 1.40 0.02 -4.42; Al -1.42 0.02 -4.42; Al -0.01 2.45 -3.99; Al -2.82 3.58 -1.19; Al 2.83 3.58 -1.19; Al 1.41 -3.59 -2.74; Al -1.41 -3.59 -2.74; Al 0.00 -4.69 -0.61; Al 4.23 1.27 -1.91; Al -2.82 -3.07 2.46; Al 2.83 -3.07 2.45; Al -4.24 -2.39 0.00; Al -4.24 -0.61 2.32; Al 1.40 3.00 4.01; Al -1.40 3.00 4.01; Al 2.81 0.59 4.43; Al -2.83 0.59 4.43; Al 1.40 -1.84 4.78; Al -1.42 -1.84 4.78; Al -0.01 -2.39 -4.89; Al 2.81 2.45 -3.99; Al -2.83 2.45 -3.99; Al 2.82 -4.70 -0.61; Al -2.83 -4.70 -0.61; Al -4.23 4.22 1.28; Al 4.23 0.02 -4.43; Al 1.40 4.81 -3.52; Al 2.81 -2.39 -4.89; Al -1.43 4.81 -3.52; Al -2.84 -2.39 -4.89; Al 4.23 -3.59 -2.74; Al -1.41 6.04 -1.04; Al 1.42 6.04 -1.04; Al 1.41 -5.37 3.20; Al -1.41 -5.37 3.20; Al 0.00 5.36 3.60; Al 4.23 3.01 4.03; Al 4.22 -1.85 4.79; Al -0.03 1.22 -6.54; Al 0.00 -6.62 1.23; Al -0.01 -4.20 5.28; Al -0.01 -6.00 -3.16; Al 1.40 1.79 6.56; Al -1.42 1.79 6.56; Al -0.01 -0.61 6.96; Al 2.82 5.36 3.61; Al -2.83 5.36 3.61; Al 2.80 1.22 -6.54; Al 1.39 -1.18 -7.00; Al -2.85 1.22 -6.54; Al -1.43 -1.18 -7.00; Al 1.39 3.64 -6.12; Al -1.44 3.64 -6.12; Al 1.40 -4.81 -5.28; Al -1.43 -4.81 -5.28; Al 4.22 4.81 -3.51; Al -2.82 -6.62 1.24; Al 2.83 -6.62 1.24; Al 2.81 -4.20 5.28; Al -2.83 -4.20 5.28; Al 2.82 -6.00 -3.16; Al -2.84 -6.00 -3.16; Al -4.23 6.04 -1.04; Al -0.01 4.21 6.17; Al 2.81 -0.61 6.97; Al -2.84 -0.61 6.97; Al 4.23 -5.38 3.20; Al 2.81 4.20 6.17; Al -2.83 4.20 6.17; Al 4.23 1.79 6.56; Al 1.39 -3.00 7.40; Al -1.43 -3.00 7.40; Al -0.02 -3.60 -7.43; Al 4.21 -1.18 -7.01; Al 4.21 3.64 -6.12; Al -0.02 6.03 -5.69; Al 4.22 -4.81 -5.29; Al 2.80 -3.60 -7.43; Al -2.85 -3.60 -7.43; Al 2.81 6.03 -5.70; Al -2.84 6.03 -5.69; Al 1.40 6.62 5.71; Al -1.42 6.62 5.71; Al 4.21 -3.00 7.40; Al 1.38 2.43 -8.66; Al -1.45 2.43 -8.66; Al -0.04 0.03 -9.12; Al -0.02 3.01 8.71; Al 1.39 0.62 9.13; Al -1.44 0.62 9.13; Al -0.02 -5.42 7.83; Al 2.79 0.03 -9.12; Al -2.86 0.03 -9.12; Al -0.03 4.85 -8.26; Al 2.80 3.01 8.70; Al -2.85 3.01 8.70; Al -0.03 -1.78 9.54; Al 4.23 6.62 5.71; Al 2.80 -5.42 7.82; Al 4.20 2.43 -8.66; Al -2.85 -5.42 7.82; Al 1.38 -2.41 -9.55; Al -1.44 -2.41 -9.55; Al 1.38 -5.99 -7.86; Al 2.79 4.85 -8.26; Al -1.44 -5.99 -7.86; Al -2.86 4.85 -8.26; Al 1.39 5.43 8.29; Al -1.43 5.42 8.28; Al 4.21 0.62 9.13; Al 2.79 -1.79 9.54; Al -2.85 -1.79 9.54; Al 4.20 -2.41 -9.55; Al 4.21 -5.99 -7.86; Al 4.22 5.42 8.29; Al 1.38 -4.20 9.94; Al -1.44 -4.20 9.94; Al -0.03 -4.77 -10.04; Al 1.37 1.28 -11.24; Al -1.46 1.28 -11.24; Al -0.04 3.63 -10.81; Al 2.79 -4.77 -10.04; Al -0.03 1.85 11.31; Al -2.86 -4.77 -10.04; Al 4.21 -4.20 9.94; Al 1.38 4.20 10.83; Al -0.04 -1.23 -11.64; Al -1.45 4.20 10.83; Al 2.78 3.63 -10.81; Al -2.87 3.63 -10.81; Al 1.38 -0.59 11.68; Al -1.45 -0.59 11.68; Al 2.79 1.85 11.31; Al -2.85 1.85 11.31; Al 2.78 -1.23 -11.64; Al -2.87 -1.23 -11.64; Al 4.19 1.28 -11.23; Al 1.38 6.05 -10.40; Al -1.45 6.05 -10.40; Al -0.03 -6.61 10.40; Al 4.20 4.20 10.83; Al 4.20 -0.59 11.68; Al -0.04 -3.00 12.09; Al 2.79 -6.61 10.40; Al -2.86 -6.61 10.40; Al 4.20 6.04 -10.40; Al 2.78 -3.00 12.09; Al -2.87 -3.00 12.09; Al 1.37 -3.55 -12.35; Al -1.46 -3.55 -12.35; Al 4.19 -3.55 -12.35; Al 1.37 0.00 -13.61; Al 1.37 -5.35 12.51; Al -1.45 -5.35 12.51; Al -1.46 0.00 -13.61; Al -0.05 2.43 -13.57; Al -0.05 0.62 13.80; Al 1.37 4.74 -12.93; Al -1.46 4.74 -12.93; Al -0.05 -6.00 -12.52; Al -0.04 5.39 12.92; Al 1.37 3.07 13.63; Al -1.46 3.07 13.63; Al 2.78 2.43 -13.57; Al -2.87 2.43 -13.57; Al 2.78 0.62 13.80; Al -2.87 0.62 13.80; Al 2.78 -6.00 -12.52; Al -2.87 -6.00 -12.52; Al 4.19 0.00 -13.61; Al 4.20 -5.35 12.51; Al 2.78 5.39 12.92; Al -2.87 5.39 12.92; Al 4.19 4.74 -12.93; Al 1.37 -1.89 14.21; Al -1.46 -1.89 14.21; Al 4.19 3.07 13.63; Al 4.19 -1.89 14.21; Al -0.05 -4.20 -14.84; Al 2.78 -4.20 -14.84; Al -2.87 -4.20 -14.84; Al 1.37 -6.62 -14.80; Al -1.46 -6.62 -14.80; Al 4.19 -6.62 -14.80"}, "run_times": ["relaxations with the learned potential PET-MAD, which propose the guest's sites, 3 runs (204 to 256 atoms): 261 to 774 s each on 16 vCPUs (AMD EPYC).", "r²SCAN relaxation, 19 runs (204 to 257 atoms): 42 to 252 s each on 8 vCPUs (AMD EPYC, AMD EPYC 9755, Intel Xeon).", "r²SCAN single point, with a search for lower electronic states, in the DFT code (256 atoms): 177 s on 32 vCPUs (Intel Xeon).", "r²SCAN single point, with a search for lower electronic states, in the DFT code, 3 runs (204 to 256 atoms): 20 to 34 s each on one H100.", "PBEsol stresses of the perfect crystal, for its lattice, in the DFT code (1 atoms): 4 s on 16 vCPUs (AMD EPYC).", "PBEsol single point, with a search for lower electronic states, in the DFT code, 6 runs (204 to 256 atoms): 13 to 20 s each on one H100.", "RPBE stresses of the perfect crystal, for its lattice, in the DFT code (1 atoms): 4 s on 16 vCPUs (AMD EPYC).", "RPBE single point, with a search for lower electronic states, in the DFT code, 6 runs (204 to 256 atoms): 14 to 25 s each on one H100.", "r²SCAN single point, with a search for lower electronic states, in the DFT code, 10 runs (204 to 205 atoms): 165 to 531 s each on 16 vCPUs (AMD EPYC, Intel Xeon, Intel Xeon 6975P-C, Intel Xeon Platinum 8488C).", "PBEsol single point, with a search for lower electronic states, in the DFT code (204 atoms): 193 s on 16 vCPUs (AMD EPYC).", "RPBE single point, with a search for lower electronic states, in the DFT code (204 atoms): 124 s on 16 vCPUs (AMD EPYC)."]}